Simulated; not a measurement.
{"formula": "La3MnAl3Sn2", "space_group": "P-62m", "property": "altermagnetism and spin splitting", "method": {"name": "r²SCAN", "program": "dft", "known_error": "Its classing of a given order agreed with a second analysis for all 137 antiferromagnets in our tests, so it is as sure as the calculated order and structure."}, "notes": ["The values leave out spin–orbit coupling.", "The remaining notes are on the crystal's structure and ground state.", "r²SCAN can give a metal moments that are too large, or that the real one lacks, and can choose the wrong order."], "structure": {"cell": {"a": 7.556, "c": 4.569}, "sites": [["La", "3f", 0.3968, 0, 0], ["Mn", "1a", 0, 0, 0], ["Al", "3g", 0.7805, 0, 0.5], ["Sn", "2d", "1/3", "2/3", 0.5]], "relaxed_in": "r²SCAN", "starting_structure": "a guess, made by putting other elements into a known structure and scaling its cell"}, "values": {"is_altermagnet": false, "largest_spin_moment_within_a_sphere_μB": 3.75}, "ground_state": {"method": "r²SCAN", "program": "dft", "energy_above_hull_meV_per_atom": 61, "magnetic_order": "antiferromagnetic"}, "notes_on_the_results": {"notes": ["In the calculated order, spins are opposed in all of the Mn–Mn pairs at 4.57 Å. The real crystal's pattern can be another.", "It isn't an altermagnet, since a translation takes one spin's atoms to the other's, which makes the two spins' bands the same at every k-point. None of the orders that were searched is one."]}}